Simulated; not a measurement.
{"series": "A film of polar (Pca2₁) Hf₀.₅Zr₀.₅O₂ (111), 6 cation planes thick, at the polar bulk's lattice, between two like electrodes, polarised upwards, with one O vacancy just under cation plane 2 (by its place in the cubic fluorite), on a site that is fourfold in the bulk", "what_changes": "both electrodes", "about": "These values are gathered from the members' own records, and the series may have further members that aren't given here. A pair of members is compared in the methods that have both. The methods disagree on it if two put it in opposite orders, each by more than any stated margin, and it's otherwise too close to tell if one is within that margin. Signs are counted likewise. A percentage is null where the mean size is within the margin. Agreement between methods doesn't show that they're right.", "quantities": [{"quantity": "the energy to make the defect, in eV, against half of O₂", "methods_and_checks": ["Each is a shorted, periodic stack at 0 K, relaxed in r²SCAN+rVV10 in VASP from one domain, with interfaces that the learned potential PET-MAD proposed. The other methods are single points on that structure. The electrodes are strained onto the film, by amounts and in cells that can differ between members. An alloy is one ordered arrangement. A stack with an electrode of pure Fe, Co or Ni has collinear spin, and any other has no spin, even if it's magnetic. A defect can trade electrons with the electrodes, and a charged one is then a sheet of charge, which can cost more than a dilute one would. These energies have no measured values to be checked against. Faces of nearly the same energy can have very different barriers, and the search can miss a lower one. Between HfO₂, Hf₀.₅Zr₀.₅O₂ and ZrO₂ on one electrode, beyond the usual shift between those films, 30% of the barriers differed by over 0.25 eV (14% of their mean), and the worst by 2.5 eV, which can reverse the change on switching. So such a difference may come from the face that was found, and not from the film or electrode."], "members": [{"member": "Ir(111)", "note": "There is one in 45 Å², and the emptied site is 2.4 Å above the bottom cation plane. Its cell has 45 Å², with an electrode strained by up to 2%. It has doubts on large moves of the atoms near its defect and a change in the film itself.", "r²SCAN+rVV10": 4.46, "PBEsol": 4.04, "LDA": 4.43, "RPBE": 3.65}, {"member": "Pt(111)", "note": "There is one in 45 Å², and the emptied site is 2.4 Å above the bottom cation plane. Its cell has 45 Å², with an electrode strained by up to 3%. It has doubts on a distorted electrode and a change in the film itself.", "r²SCAN+rVV10": 3.92, "PBEsol": 3.52, "LDA": 3.86, "RPBE": 3.27}, {"member": "Rh(111)", "note": "There is one in 45 Å², and the emptied site is 2.1 Å above the bottom cation plane. Its cell has 45 Å², with an electrode strained by up to 3%. It has doubts on a distorted electrode, large moves of the atoms near its defect and a change in the film itself.", "r²SCAN+rVV10": 4.97, "PBEsol": 4.44, "LDA": 4.84, "RPBE": 4.12}, {"member": "Ru(0001)", "note": "There is one in 45 Å², and the emptied site is 2.2 Å above the bottom cation plane. Its cell has 45 Å², with an electrode strained by up to 3%.", "r²SCAN+rVV10": 6.25, "PBEsol": 5.75, "LDA": 6.31, "RPBE": 5.09}], "agreement": {"margin": 0.05, "all methods": {"on_each_member's_sign": {"agree": 4, "disagree": 0}, "on_each_pair's_order": {"agree": 6, "disagree": 0}}, "PBEsol against r²SCAN+rVV10": {"on_each_member's_sign": {"agree": 4, "disagree": 0}, "on_each_pair's_order": {"agree": 6, "disagree": 0}, "mean_difference": -0.462, "mean_absolute_difference_as_percent_of_the_mean_size": 9.4, "mean_absolute_difference_in_changes_between_members_as_percent_of_their_mean_size": 6.3}, "LDA against r²SCAN+rVV10": {"on_each_member's_sign": {"agree": 4, "disagree": 0}, "on_each_pair's_order": {"agree": 6, "disagree": 0}, "mean_difference": -0.04, "mean_absolute_difference_as_percent_of_the_mean_size": 1.4, "mean_absolute_difference_in_changes_between_members_as_percent_of_their_mean_size": 8.0}, "RPBE against r²SCAN+rVV10": {"on_each_member's_sign": {"agree": 4, "disagree": 0}, "on_each_pair's_order": {"agree": 6, "disagree": 0}, "mean_difference": -0.867, "mean_absolute_difference_as_percent_of_the_mean_size": 17.7, "mean_absolute_difference_in_changes_between_members_as_percent_of_their_mean_size": 20.9}}}]}